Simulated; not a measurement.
{"material": "P-3m1 BaMg₂Bi₂(0001) on P6₃mc BeO(11-20)", "family": "junctions of semiconductors and insulators", "design": {"substrate": "BeO", "film": "BaMg2Bi2", "fit": 1}, "method": "One abrupt interface between two stoichiometric slabs in vacuum, at 0 K, with the film strained to the substrate. Indices are on the axes of each space group's standard setting. Each crystal was relaxed beforehand in r²SCAN+rVV10 in VASP. The learned potential PET-MAD ranked its faces and endings, and with D3 chose the arrangement, and but for magnetic metals and some other magnets set the film's thinning and inner displacements and each slab's far face, which DFT holds as they are. r²SCAN+rVV10 in our DFT code (PAW, 480 eV, dipole correction) relaxed up to 6 Å on each side of the interface, and the same atoms of each slab alone, for up to three pairs of endings. The values are those of the pair with the highest work of separation less the cost of its two cuts, which is the potential's less what the bare slabs gain in DFT. Band edges are those of the unstrained bulk crystals in HSE06, plus any spin–orbit shift, lined up by the atoms' potentials in each slab's middle, and followed to the interface along any field there. The spin–orbit shifts of BaMg₂Bi₂ are HSE06's own, on that build. They're how far the whole zone's edges move, against the mean potential, when the coupling is turned on.", "check_against_measurements": {"summary": "The valence offsets were compared with published measurements on 103 pairs, whatever face was measured, and the conduction offsets on 40, many of them derived from measured gaps. They were 0.91 and 0.93 eV off (root mean square). Half of the valence offsets were within 0.38 eV, but 19 missed by over 1 eV, and the worst by 3.9 eV. Sorted afterwards, those with a face that is said to be made neutral by a partly filled plane, or with a warning of a field, did no better than predicting no change, and those with a gap of over 6 eV were about 1.2 eV off. The work and the dipole are unchecked. About a fifth of the library was added after this comparison: most of its magnets, ordered alloys and semimetals, every crystal of over 24 atoms, and those with Pr, Nd or a noble gas.", "properties": {"valence offset": {"bar": "missed, with a mean error in a change of 0.92 eV, against a bar of 0.35 and 1.76 for predicting no change", "least_change_taken_as_resolved": "0.95 eV"}, "conduction offset": {"bar": "missed, with a mean error in a change of 0.70 eV, against a bar of 0.35 and 1.42 for predicting no change", "least_change_taken_as_resolved": "0.95 eV"}}}, "warnings": ["Nothing tests how far the two crystals would react in time, or whether this interface could be grown. Other faces, endings or oxygen contents can give very different values."], "caution": "Some of these results are doubtful; see the notes after them.", "substrate": {"formula": "BeO", "space_group": "P6_3mc", "lattice_lengths_A": [2.689, 2.689, 4.366], "face": "(11-20)", "cells_in_the_ending": 1, "outer_planes_before_relaxing": "Be₂O₂, Be₂O₂ at 1.3 Å, Be₂O₂ at 2.7 Å", "on_the_relaxed_bare_face": "each element's outermost atom lies at a depth of 0.0 Å for O and 0.2 Å for Be", "hse06_gap_eV": 9.59, "r2scan_rvv10_gap_without_spin_orbit_coupling_eV": 8.51, "spin_orbit_coupling_included": false, "bare_ionisation_energy_eV": 8.56, "bare_electron_affinity_eV": -1.03}, "film": {"formula": "BaMg2Bi2", "space_group": "P-3m1", "lattice_lengths_A": [4.86, 4.86, 8.248], "face": "(0001)", "cells_in_the_ending": 1, "outer_planes_before_relaxing": "Mg, Bi at 0.9 Å", "on_the_relaxed_bare_face": "each element's outermost atom lies at a depth of 0.0 Å for Mg, 0.6 Å for Bi and 2.9 Å for Ba", "note": "The lattice lengths are the unstrained crystal's, and the bare levels the strained film's.", "hse06_gap_eV": 0.49, "r2scan_rvv10_gap_without_spin_orbit_coupling_eV": 1.05, "spin_orbit_coupling_included": true, "bare_ionisation_energy_eV": 3.49, "bare_electron_affinity_eV": 3.0}, "fit": "2 cells of BaMg₂Bi₂(0001) on 2 of BeO(11-20), with [11-20] along [1-100], in 40.7 Å² and 126 atoms; the film is strained by +3.7% and −4.2% in the plane and +0.5% along its normal", "values": {"valence_offset_eV": 5.87, "conduction_offset_eV": -3.23, "work_of_separation_J_per_m2": 0.38, "shortest_distance_across_A": 2.28, "interface_dipole_eV": 0.8, "alignment": "straddling (type I), with the lower conduction edge in BaMg₂Bi₂ and the higher valence edge in BaMg₂Bi₂"}, "standard_errors": {}, "definitions": {"valence_offset_eV": "The film's valence edge less the substrate's.", "conduction_offset_eV": "The film's conduction edge less the substrate's.", "work_of_separation_J_per_m2": "The energy to part the interface into two relaxed slabs, with the film still strained.", "shortest_distance_across_A": "The shortest distance between an atom of the substrate and one of the film.", "interface_dipole_eV": "How far joining raises the film's levels against the substrate's, from where a common vacuum level puts them."}, "search": ["the learned potential PET-MAD, with D3's dispersion, relaxed 32 placings, and has a work of separation of 0.63 J/m² for this one", "BeO ends, before relaxing and in one cell of its face, in Be₂O₂, Be₂O₂ at 1.3 Å, Be₂O₂ at 2.7 Å", "BaMg₂Bi₂ ends, before relaxing and in one cell of its face, in Mg, Bi at 0.9 Å"], "other_endings": [], "bonding": "shortest distance across 2.28 Å (Mg–O, the film's atom first); contacts within 1.17 times their covalent radii and 0.7 Å of both atoms' shortest: Mg–O 4.9 per nm² at 2.28–2.30 Å, Mg–Be 2.5 per nm² at 2.67 Å", "structure": {"cell_A": [[0.0, 4.657, 0.0], [-8.732, 0.0, 0.0], [0.0, 0.0, 53.76]], "symbols": "Be Be O O Be Be O O Be Be O O Be Be O O Be Be O O Be Be O O Be Be O O Be Be O O Be Be O O Be Be O O Be Be O O Be Be O O Be Be O O Be Be O O Be Be O O Be Be O O Be Be O O Be Be O O Be Be O O Be Be O O Be Be O O Be Be O O Be Be O O Be Be O O Mg Bi Ba Bi Mg Mg Bi Ba Bi Mg Mg Bi Ba Bi Mg Mg Bi Ba Bi Mg Mg Bi Ba Bi Mg Mg Bi Ba Bi Mg", "substrate_atoms": 96, "positions_from_the_learned_potential_A": [[-0.11, 0.61, 7.35], [-2.29, 4.05, 7.35], [-1.61, 0.76, 7.17], [-3.79, 3.9, 7.17], [-8.73, 3.09, 8.43], [-2.18, 1.57, 8.43], [-1.65, 3.11, 8.46], [-3.83, 1.55, 8.46], [-0.0, 0.77, 9.84], [-2.19, 3.89, 9.84], [-1.65, 0.78, 9.82], [-3.83, 3.88, 9.82], [-0.0, 3.1, 11.16], [-2.18, 1.55, 11.16], [-1.65, 3.1, 11.16], [-3.83, 1.55, 11.16], [-0.0, 0.78, 12.5], [-2.18, 3.88, 12.5], [-1.65, 0.78, 12.5], [-3.83, 3.88, 12.5], [-0.0, 3.1, 13.85], [-2.18, 1.55, 13.85], [-1.65, 3.1, 13.85], [-3.83, 1.55, 13.85], [-0.0, 0.78, 15.19], [-2.18, 3.88, 15.19], [-1.65, 0.78, 15.19], [-3.83, 3.88, 15.19], [-0.0, 3.1, 16.54], [-2.18, 1.55, 16.54], [-1.65, 3.1, 16.54], [-3.83, 1.55, 16.54], [-0.0, 0.78, 17.84], [-2.19, 3.88, 17.85], [-1.65, 0.77, 17.87], [-3.83, 3.88, 17.92], [-0.0, 3.11, 19.16], [-2.19, 1.56, 19.14], [-1.66, 3.11, 19.21], [-3.83, 1.54, 19.27], [-8.73, 0.78, 20.52], [-2.2, 3.91, 20.57], [-1.64, 0.78, 20.52], [-3.85, 3.86, 20.68], [-0.13, 2.96, 21.6], [-2.25, 1.77, 21.52], [-1.61, 3.11, 21.82], [-3.71, 1.55, 21.98], [-4.47, 0.61, 7.35], [-6.66, 4.05, 7.35], [-5.98, 0.76, 7.17], [-8.16, 3.9, 7.17], [-4.36, 3.09, 8.43], [-6.55, 1.57, 8.43], [-6.01, 3.11, 8.46], [-8.19, 1.55, 8.46], [-4.37, 0.77, 9.84], [-6.55, 3.89, 9.84], [-6.02, 0.78, 9.82], [-8.2, 3.88, 9.82], [-4.37, 3.1, 11.16], [-6.55, 1.55, 11.16], [-6.02, 3.1, 11.16], [-8.2, 1.55, 11.16], [-4.37, 0.78, 12.5], [-6.55, 3.88, 12.5], [-6.02, 0.78, 12.5], [-8.2, 3.88, 12.5], [-4.37, 3.1, 13.85], [-6.55, 1.55, 13.85], [-6.02, 3.1, 13.85], [-8.2, 1.55, 13.85], [-4.37, 0.78, 15.19], [-6.55, 3.88, 15.19], [-6.02, 0.78, 15.19], [-8.2, 3.88, 15.19], [-4.37, 3.1, 16.54], [-6.55, 1.55, 16.54], [-6.02, 3.1, 16.54], [-8.2, 1.55, 16.54], [-4.36, 0.77, 17.87], [-6.54, 3.88, 17.86], [-6.0, 0.77, 17.89], [-8.19, 3.89, 17.88], [-4.37, 3.1, 19.25], [-6.55, 1.56, 19.18], [-6.01, 3.1, 19.26], [-8.19, 1.56, 19.18], [-4.34, 0.75, 20.64], [-6.54, 3.9, 20.59], [-5.98, 0.77, 20.61], [-8.18, 3.91, 20.55], [-4.43, 3.01, 21.99], [-6.68, 1.71, 21.63], [-6.03, 3.07, 21.98], [-8.17, 1.62, 21.75], [-0.07, 1.09, 46.59], [-7.28, 3.42, 46.02], [-1.45, 3.42, 43.7], [-8.67, 1.09, 41.49], [-7.17, 3.41, 40.55], [-8.72, 1.09, 38.54], [-7.22, 3.42, 37.6], [-1.39, 3.42, 35.4], [-8.67, 1.09, 33.2], [-7.17, 3.41, 32.26], [-8.72, 1.09, 30.26], [-7.22, 3.42, 29.31], [-1.3, 3.38, 26.98], [-8.55, 1.02, 24.87], [-6.9, 3.37, 24.0], [-4.44, 3.42, 46.59], [-2.92, 1.09, 46.02], [-5.82, 1.09, 43.7], [-4.3, 3.42, 41.49], [-2.8, 1.09, 40.55], [-4.35, 3.42, 38.54], [-2.85, 1.09, 37.6], [-5.76, 1.09, 35.4], [-4.3, 3.42, 33.2], [-2.8, 1.09, 32.26], [-4.35, 3.42, 30.26], [-2.85, 1.09, 29.31], [-5.76, 1.11, 27.06], [-4.2, 3.49, 24.94], [-3.01, 1.14, 23.97]], "relaxed_positions_A": [[-0.11, 0.61, 7.35], [-2.29, 4.05, 7.35], [-1.61, 0.76, 7.17], [-3.79, 3.9, 7.17], [-8.73, 3.09, 8.43], [-2.18, 1.57, 8.43], [-1.65, 3.11, 8.46], [-3.83, 1.55, 8.46], [-0.0, 0.77, 9.84], [-2.19, 3.89, 9.84], [-1.65, 0.78, 9.82], [-3.83, 3.88, 9.82], [-0.0, 3.1, 11.16], [-2.18, 1.55, 11.16], [-1.65, 3.1, 11.16], [-3.83, 1.55, 11.16], [-0.0, 0.78, 12.5], [-2.18, 3.88, 12.5], [-1.65, 0.78, 12.5], [-3.83, 3.88, 12.5], [-0.0, 3.1, 13.85], [-2.18, 1.55, 13.85], [-1.65, 3.1, 13.85], [-3.83, 1.55, 13.85], [-0.0, 0.78, 15.19], [-2.18, 3.88, 15.19], [-1.65, 0.78, 15.19], [-3.83, 3.88, 15.19], [-0.0, 3.1, 16.54], [-2.18, 1.55, 16.54], [-1.65, 3.1, 16.54], [-3.83, 1.55, 16.54], [0.0, 0.78, 17.86], [-2.19, 3.88, 17.88], [-1.65, 0.77, 17.86], [-3.84, 3.87, 17.91], [0.0, 3.11, 19.19], [-2.19, 1.56, 19.17], [-1.66, 3.11, 19.2], [-3.83, 1.54, 19.26], [-8.73, 0.78, 20.54], [-2.2, 3.91, 20.59], [-1.65, 0.78, 20.52], [-3.85, 3.86, 20.67], [-0.12, 3.0, 21.67], [-2.23, 1.75, 21.6], [-1.61, 3.11, 21.82], [-3.71, 1.54, 21.97], [-4.47, 0.61, 7.35], [-6.66, 4.05, 7.35], [-5.98, 0.76, 7.17], [-8.16, 3.9, 7.17], [-4.36, 3.09, 8.43], [-6.55, 1.57, 8.43], [-6.01, 3.11, 8.46], [-8.19, 1.55, 8.46], [-4.37, 0.77, 9.84], [-6.55, 3.89, 9.84], [-6.02, 0.78, 9.82], [-8.2, 3.88, 9.82], [-4.37, 3.1, 11.16], [-6.55, 1.55, 11.16], [-6.02, 3.1, 11.16], [-8.2, 1.55, 11.16], [-4.37, 0.78, 12.5], [-6.55, 3.88, 12.5], [-6.02, 0.78, 12.5], [-8.2, 3.88, 12.5], [-4.37, 3.1, 13.85], [-6.55, 1.55, 13.85], [-6.02, 3.1, 13.85], [-8.2, 1.55, 13.85], [-4.37, 0.78, 15.19], [-6.55, 3.88, 15.19], [-6.02, 0.78, 15.19], [-8.2, 3.88, 15.19], [-4.37, 3.1, 16.54], [-6.55, 1.55, 16.54], [-6.02, 3.1, 16.54], [-8.2, 1.55, 16.54], [-4.36, 0.77, 17.9], [-6.54, 3.88, 17.89], [-6.01, 0.77, 17.89], [-8.19, 3.89, 17.87], [-4.37, 3.1, 19.27], [-6.55, 1.55, 19.21], [-6.02, 3.11, 19.25], [-8.19, 1.56, 19.17], [-4.34, 0.75, 20.67], [-6.54, 3.89, 20.63], [-5.98, 0.77, 20.61], [-8.18, 3.92, 20.55], [-4.42, 3.0, 22.03], [-6.67, 1.69, 21.69], [-6.02, 3.06, 21.98], [-8.17, 1.64, 21.73], [-0.08, 1.05, 46.61], [-7.3, 3.38, 46.04], [-1.46, 3.38, 43.72], [-8.68, 1.05, 41.51], [-7.18, 3.37, 40.56], [-8.73, 1.05, 38.56], [-7.23, 3.38, 37.62], [-1.41, 3.38, 35.42], [-8.68, 1.05, 33.22], [-7.18, 3.37, 32.28], [-8.73, 1.05, 30.27], [-7.23, 3.38, 29.33], [-1.31, 3.34, 27.11], [-8.58, 0.98, 24.82], [-6.91, 3.36, 24.07], [-4.45, 3.38, 46.61], [-2.93, 1.05, 46.04], [-5.83, 1.05, 43.72], [-4.32, 3.38, 41.51], [-2.82, 1.05, 40.56], [-4.37, 3.38, 38.56], [-2.87, 1.05, 37.62], [-5.77, 1.05, 35.42], [-4.32, 3.38, 33.22], [-2.82, 1.05, 32.28], [-4.37, 3.38, 30.27], [-2.87, 1.05, 29.33], [-5.76, 1.07, 27.16], [-4.2, 3.44, 24.97], [-2.93, 1.09, 24.09]], "largest_force_eV_per_A": 0.048}, "notes_on_the_results": {"warnings": ["The comparison with measurements had no search of the whole zone, and took every spin–orbit shift from r²SCAN, so it doesn't test how the edges of BaMg₂Bi₂ are found here."]}, "run_times": ["structure search with the learned potential PET-MAD and D3 (126 atoms): 386 s on 16 vCPUs (AMD EPYC).", "r²SCAN+rVV10 potentials and edges of a bulk crystal in our DFT code, 2 runs (4 to 5 atoms): 3 to 4 s each on 16 vCPUs (AMD EPYC).", "HSE06 band edges of a bulk crystal in our DFT code, 2 runs (4 to 5 atoms): 4 to 9 s each on 16 vCPUs (AMD EPYC).", "r²SCAN+rVV10 relaxation of a slab in our DFT code, 3 runs (30 to 126 atoms): 38 to 378 s each on 16 vCPUs (AMD EPYC, Intel Xeon).", "r²SCAN+rVV10 single point of a slab in our DFT code, 3 runs (30 to 126 atoms): 32 to 175 s each on 16 vCPUs (AMD EPYC).", "HSE06 band edges of BeO, at listed points and over the zone, in our DFT code (4 atoms): 6 s on 16 vCPUs (AMD EPYC).", "HSE06 band edges of BaMg₂Bi₂, at listed points and over the zone, in our DFT code (5 atoms): 14 s on 16 vCPUs (Intel Xeon).", "HSE06 band edges of BaMg₂Bi₂ over the zone, without and with spin–orbit coupling, each started from r²SCAN, in our DFT code (5 atoms): 392 s on 16 vCPUs (Intel Xeon)."]}